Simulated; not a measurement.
{"material": "Pnma CaSc₂O₄(100) on C2/m Ga₂O₃(100)", "family": "junctions of semiconductors and insulators", "design": {"substrate": "Ga2O3", "film": "CaSc2O4", "fit": 1}, "method": "One abrupt interface between two stoichiometric slabs in vacuum, at 0 K, with the film strained to the substrate. Indices are on the axes of each space group's standard setting. Each crystal was relaxed beforehand in r²SCAN+rVV10 in VASP. The learned potential PET-MAD ranked its faces and endings, and with D3 chose the arrangement, and but for magnetic metals and some other magnets set the film's thinning and inner displacements and each slab's far face, which DFT holds as they are. r²SCAN+rVV10 in our DFT code (PAW, 480 eV, dipole correction) relaxed up to 6 Å on each side of the interface, and the same atoms of each slab alone, for up to three pairs of endings. The values are those of the pair with the highest work of separation less the cost of its two cuts, which is the potential's less what the bare slabs gain in DFT. Band edges are those of the unstrained bulk crystals in HSE06, plus any spin–orbit shift from r²SCAN in VASP, lined up by the atoms' potentials in each slab's middle, and followed to the interface along any field there.", "check_against_measurements": {"summary": "The valence offsets were compared with published measurements on 103 pairs, whatever face was measured, and the conduction offsets on 40, many of them derived from measured gaps. They were 0.91 and 0.93 eV off (root mean square). Half of the valence offsets were within 0.38 eV, but 19 missed by over 1 eV, and the worst by 3.9 eV. Sorted afterwards, those with a face that is said to be made neutral by a partly filled plane, or with a warning of a field, did no better than predicting no change, and those with a gap of over 6 eV were about 1.2 eV off. The work and the dipole are unchecked. About a fifth of the library was added after this comparison: most of its magnets, ordered alloys and semimetals, every crystal of over 24 atoms, and those with Pr, Nd or a noble gas.", "properties": {"valence offset": {"bar": "missed, with a mean error in a change of 0.92 eV, against a bar of 0.35 and 1.76 for predicting no change", "least_change_taken_as_resolved": "0.95 eV"}, "conduction offset": {"bar": "missed, with a mean error in a change of 0.70 eV, against a bar of 0.35 and 1.42 for predicting no change", "least_change_taken_as_resolved": "0.95 eV"}}}, "known_limit": "Our DFT code often warns that a k-mesh, which is shifted off Γ, lacks the crystal's symmetry. For 107 bulk crystals with that warning, the HSE06 gaps were within 0.1 eV of VASP's. Its effect on the slabs is untested.", "warnings": ["Only those faces of CaSc₂O₄ that have small cells were tried, so it may have one of lower energy.", "Nothing tests how far the two crystals would react in time, or whether this interface could be grown. Other faces, endings or oxygen contents can give very different values."], "caution": "Some of these results are doubtful; see the notes after them.", "substrate": {"formula": "Ga2O3", "space_group": "C2/m", "lattice_lengths_A": [12.235, 3.04, 5.807], "face": "(100)", "cells_in_the_ending": 1, "outer_planes_before_relaxing": "GaO₂, Ga at 1.0 Å, O₂ at 2.1 Å", "on_the_relaxed_bare_face": "each element's outermost atom lies at a depth of 0.0 Å for O and 0.3 Å for Ga", "hse06_gap_eV": 4.17, "r2scan_rvv10_gap_without_spin_orbit_coupling_eV": 2.97, "spin_orbit_coupling_included": true, "bare_ionisation_energy_eV": 8.14, "bare_electron_affinity_eV": 3.97}, "film": {"formula": "CaSc2O4", "space_group": "Pnma", "lattice_lengths_A": [9.422, 3.139, 11.103], "face": "(100)", "cells_in_the_ending": 1, "outer_planes_before_relaxing": "Ca, O at 0.3 Å, O at 1.1 Å, Sc₂O at 1.6 Å (the cut goes through a plane of Ca₂, and leaves it partly filled, with Ca)", "on_the_relaxed_bare_face": "each element's outermost atom lies at a depth of 0.0 Å for Ca, 0.1 Å for O and 1.3 Å for Sc", "note": "The lattice lengths are the unstrained crystal's, and the bare levels the strained film's.", "hse06_gap_eV": 5.2, "r2scan_rvv10_gap_without_spin_orbit_coupling_eV": 3.99, "spin_orbit_coupling_included": false, "bare_ionisation_energy_eV": 5.69, "bare_electron_affinity_eV": 0.49}, "fit": "1 cell of CaSc₂O₄(100) on 2 of Ga₂O₃(100), with [010] along [010], in 35.3 Å² and 136 atoms; the film is strained by +4.6% and −3.2% in the plane and −0.4% along its normal", "values": {"valence_offset_eV": 0.91, "conduction_offset_eV": 1.93, "work_of_separation_J_per_m2": 1.11, "shortest_distance_across_A": 1.97, "interface_dipole_eV": -1.55, "alignment": "staggered (type II), with the lower conduction edge in Ga₂O₃ and the higher valence edge in CaSc₂O₄"}, "standard_errors": {}, "definitions": {"valence_offset_eV": "The film's valence edge less the substrate's.", "conduction_offset_eV": "The film's conduction edge less the substrate's.", "work_of_separation_J_per_m2": "The energy to part the interface into two relaxed slabs, with the film still strained.", "shortest_distance_across_A": "The shortest distance between an atom of the substrate and one of the film.", "interface_dipole_eV": "How far joining raises the film's levels against the substrate's, from where a common vacuum level puts them."}, "search": ["the learned potential PET-MAD, with D3's dispersion, relaxed 32 placings, and has a work of separation of 1.23 J/m² for this one", "Ga₂O₃ ends, before relaxing and in one cell of its face, in GaO₂, Ga at 1.0 Å, O₂ at 2.1 Å", "CaSc₂O₄ ends, before relaxing and in one cell of its face, in Ca, O at 0.3 Å, O at 1.1 Å, Sc₂O at 1.6 Å (the cut goes through a plane of Ca₂, and leaves it partly filled, with Ca)"], "other_endings": [], "bonding": "shortest distance across 1.97 Å (O–Ga, the film's atom first); contacts within 1.17 times their covalent radii and 0.7 Å of both atoms' shortest: O–Ga 2.8 per nm² at 1.97 Å, Ca–O 2.8 per nm² at 2.24 Å", "structure": {"cell_A": [[3.04, 0.0, 0.0], [0.0, 11.614, 0.0], [0.0, 0.0, 56.0]], "symbols": "O O Ga Ga O O Ga Ga O O O O Ga Ga O O Ga Ga O O O O Ga Ga O O Ga Ga O O O O Ga Ga O O Ga Ga O O O O Ga Ga O O Ga Ga O O O O Ga Ga O O Ga Ga O O O O Ga Ga O O Ga Ga O O O O Ga Ga O O Ga Ga O O Ca O O Sc O Sc O O Sc Sc O O O Ca Ca O O Sc O Sc O O Sc Sc O O O Ca Ca O O Sc O Sc O O Sc Sc O O O Ca Ca O O O Sc Sc O O Sc Sc O O O Ca", "substrate_atoms": 80, "positions_from_the_learned_potential_A": [[1.52, 1.22, 7.13], [1.52, 4.52, 7.15], [3.04, 5.78, 7.41], [1.52, 2.87, 8.01], [3.04, 2.85, 9.07], [3.04, 11.61, 9.3], [1.52, 5.77, 10.32], [3.04, 2.96, 11.02], [1.52, 4.15, 11.16], [1.52, 1.57, 11.23], [0.0, 2.75, 13.05], [3.04, 0.14, 13.13], [1.52, 1.35, 13.21], [0.0, 4.34, 14.02], [1.52, 4.3, 15.06], [1.52, 1.48, 15.14], [0.0, 1.44, 16.18], [1.52, 4.43, 16.99], [0.0, 5.64, 17.07], [0.0, 3.03, 17.16], [1.52, 4.21, 18.99], [1.52, 1.6, 19.08], [0.0, 2.81, 19.16], [1.52, 5.8, 19.96], [0.0, 5.76, 21.0], [0.0, 2.94, 21.09], [1.52, 2.9, 22.12], [3.04, 0.08, 22.93], [1.52, 1.29, 23.01], [1.52, 4.49, 23.1], [0.0, 5.66, 24.9], [0.0, 3.04, 25.05], [1.52, 4.24, 25.04], [0.0, 1.44, 25.98], [1.52, 1.41, 27.0], [1.52, 4.49, 26.94], [0.0, 4.41, 27.92], [1.52, 1.41, 28.99], [0.0, 2.84, 28.87], [0.0, 0.16, 29.1], [1.52, 7.03, 7.13], [1.52, 10.33, 7.15], [3.04, 11.58, 7.41], [1.52, 8.67, 8.01], [3.04, 8.66, 9.07], [3.04, 5.8, 9.3], [1.52, 11.58, 10.32], [3.04, 8.76, 11.02], [1.52, 9.96, 11.16], [1.52, 7.38, 11.23], [0.0, 8.56, 13.05], [3.04, 5.95, 13.13], [1.52, 7.16, 13.21], [0.0, 10.15, 14.02], [1.52, 10.11, 15.06], [1.52, 7.29, 15.14], [0.0, 7.25, 16.18], [1.52, 10.24, 16.99], [0.0, 11.45, 17.07], [0.0, 8.84, 17.16], [1.52, 10.01, 18.99], [1.52, 7.41, 19.08], [0.0, 8.62, 19.16], [1.52, 11.61, 19.96], [0.0, 11.56, 21.0], [0.0, 8.75, 21.09], [1.52, 8.71, 22.12], [3.04, 5.89, 22.93], [1.52, 7.1, 23.01], [1.52, 10.3, 23.1], [0.0, 11.48, 24.98], [0.0, 8.9, 25.01], [1.52, 10.11, 25.14], [0.0, 7.27, 25.8], [1.52, 7.23, 26.85], [1.52, 10.13, 27.13], [0.0, 10.17, 28.18], [1.52, 7.26, 28.72], [0.0, 8.47, 29.04], [0.0, 5.94, 29.06], [1.53, 9.34, 48.87], [0.01, 7.68, 48.75], [0.01, 11.04, 48.21], [1.53, 0.85, 47.54], [1.53, 4.71, 47.65], [1.53, 6.72, 47.6], [0.01, 2.07, 47.09], [1.53, 8.88, 46.63], [0.01, 4.17, 46.46], [0.01, 10.06, 46.05], [0.01, 6.39, 46.16], [1.52, 11.58, 45.75], [1.53, 3.47, 44.98], [0.01, 1.62, 44.62], [1.53, 7.22, 44.53], [0.0, 9.33, 44.16], [0.01, 5.76, 43.41], [1.53, 4.27, 43.0], [1.52, 0.57, 43.0], [1.53, 10.0, 42.88], [0.01, 3.01, 42.4], [1.53, 8.0, 42.07], [0.0, 1.0, 41.59], [0.01, 6.73, 41.47], [0.01, 10.44, 41.47], [1.53, 5.25, 41.07], [1.52, 1.69, 40.28], [0.01, 3.73, 39.98], [1.53, 9.54, 39.8], [0.01, 7.5, 39.5], [0.01, 11.05, 38.72], [1.53, 0.93, 38.31], [1.53, 4.63, 38.31], [1.53, 6.81, 38.2], [0.01, 2.19, 37.71], [1.53, 8.82, 37.38], [0.01, 4.19, 36.9], [0.01, 10.08, 36.79], [0.01, 6.37, 36.78], [1.53, 11.57, 36.38], [1.53, 3.51, 35.64], [0.01, 1.42, 35.24], [1.53, 7.41, 35.16], [0.01, 9.28, 34.81], [0.01, 5.78, 34.07], [1.52, 0.58, 33.6], [1.53, 4.25, 33.74], [1.52, 9.95, 33.32], [0.01, 3.03, 33.15], [1.53, 7.88, 32.71], [0.0, 0.87, 32.16], [0.0, 6.66, 32.26], [0.0, 10.49, 32.14], [1.53, 5.22, 31.75], [1.52, 1.78, 30.94], [0.01, 3.68, 30.94]], "relaxed_positions_A": [[1.52, 1.22, 7.13], [1.52, 4.52, 7.15], [3.04, 5.78, 7.41], [1.52, 2.87, 8.01], [3.04, 2.85, 9.07], [3.04, 11.61, 9.3], [1.52, 5.77, 10.32], [3.04, 2.96, 11.02], [1.52, 4.15, 11.16], [1.52, 1.57, 11.23], [0.0, 2.75, 13.05], [3.04, 0.14, 13.13], [1.52, 1.35, 13.21], [0.0, 4.34, 14.02], [1.52, 4.3, 15.06], [1.52, 1.48, 15.14], [0.0, 1.44, 16.18], [1.52, 4.43, 16.99], [0.0, 5.64, 17.07], [0.0, 3.03, 17.16], [1.52, 4.21, 18.99], [1.52, 1.6, 19.08], [0.0, 2.81, 19.16], [1.52, 5.8, 19.96], [0.0, 5.76, 21.0], [0.0, 2.94, 21.09], [1.52, 2.9, 22.12], [3.04, 0.08, 22.93], [1.52, 1.29, 23.01], [1.52, 4.49, 23.1], [0.0, 5.66, 24.89], [0.0, 3.03, 25.04], [1.52, 4.23, 25.05], [0.0, 1.45, 25.99], [1.52, 1.43, 27.01], [1.52, 4.47, 26.94], [0.0, 4.4, 27.93], [1.52, 1.41, 29.02], [0.0, 2.84, 28.89], [0.0, 0.17, 29.07], [1.52, 7.03, 7.13], [1.52, 10.33, 7.15], [3.04, 11.58, 7.41], [1.52, 8.67, 8.01], [3.04, 8.66, 9.07], [3.04, 5.8, 9.3], [1.52, 11.58, 10.32], [3.04, 8.76, 11.02], [1.52, 9.96, 11.16], [1.52, 7.38, 11.23], [0.0, 8.56, 13.05], [3.04, 5.95, 13.13], [1.52, 7.16, 13.21], [0.0, 10.15, 14.02], [1.52, 10.11, 15.06], [1.52, 7.29, 15.14], [0.0, 7.25, 16.18], [1.52, 10.24, 16.99], [0.0, 11.45, 17.07], [0.0, 8.84, 17.16], [1.52, 10.01, 18.99], [1.52, 7.41, 19.08], [0.0, 8.62, 19.16], [1.52, 11.61, 19.96], [0.0, 11.56, 21.0], [0.0, 8.75, 21.09], [1.52, 8.71, 22.12], [3.04, 5.89, 22.93], [1.52, 7.1, 23.01], [1.52, 10.3, 23.1], [0.0, 11.48, 24.97], [0.0, 8.9, 25.0], [1.52, 10.11, 25.14], [0.0, 7.27, 25.8], [1.52, 7.23, 26.83], [1.52, 10.14, 27.11], [0.0, 10.17, 28.17], [1.52, 7.26, 28.71], [0.0, 8.47, 29.0], [0.0, 5.95, 29.03], [1.53, 9.32, 48.9], [0.0, 7.65, 48.79], [0.0, 11.01, 48.25], [1.52, 0.83, 47.58], [1.52, 4.69, 47.69], [1.52, 6.69, 47.64], [0.0, 2.05, 47.13], [1.52, 8.85, 46.67], [0.0, 4.15, 46.5], [0.0, 10.03, 46.09], [0.0, 6.37, 46.19], [1.52, 11.56, 45.79], [1.52, 3.45, 45.02], [0.0, 1.6, 44.66], [1.52, 7.19, 44.57], [0.0, 9.31, 44.2], [0.0, 5.74, 43.44], [1.52, 4.25, 43.03], [1.52, 0.55, 43.04], [1.52, 9.98, 42.92], [0.0, 2.99, 42.44], [1.52, 7.97, 42.11], [0.0, 0.98, 41.63], [0.0, 6.71, 41.51], [0.0, 10.42, 41.51], [1.52, 5.22, 41.11], [1.52, 1.67, 40.32], [0.0, 3.71, 40.02], [1.52, 9.52, 39.84], [0.0, 7.47, 39.54], [0.0, 11.03, 38.75], [1.52, 0.9, 38.35], [1.52, 4.61, 38.35], [1.52, 6.79, 38.24], [0.0, 2.17, 37.75], [1.52, 8.8, 37.42], [0.0, 4.17, 36.94], [0.0, 10.06, 36.83], [0.0, 6.35, 36.82], [1.52, 11.54, 36.42], [1.52, 3.49, 35.67], [0.0, 1.4, 35.3], [1.52, 7.38, 35.22], [0.0, 9.26, 34.84], [0.0, 5.75, 34.1], [1.52, 0.57, 33.64], [1.52, 4.23, 33.78], [1.52, 9.93, 33.36], [0.0, 3.02, 33.16], [1.52, 7.87, 32.74], [0.0, 0.87, 32.23], [0.0, 6.64, 32.3], [0.0, 10.49, 32.18], [1.52, 5.21, 31.76], [1.52, 1.76, 30.95], [0.0, 3.66, 30.98]], "largest_force_eV_per_A": 0.019}, "notes_on_the_results": {"warnings": ["CaSc₂O₄'s bare levels, and so the dipole, are those of its partly filled plane, and may be far from a real surface's. So may the line-up, where the crystals hardly bond."]}, "run_times": ["structure search with the learned potential PET-MAD and D3 (136 atoms): 376 s on 16 vCPUs (Intel Xeon).", "r²SCAN+rVV10 potentials and edges of a bulk crystal in our DFT code, 2 runs (10 to 28 atoms): 6 to 17 s each on 16 vCPUs (AMD EPYC, Intel Xeon).", "HSE06 band edges of a bulk crystal in our DFT code (10 atoms): 10 s on 16 vCPUs (AMD EPYC).", "HSE06 band edges of a bulk crystal in our DFT code (28 atoms): 17 s on 60 vCPUs (AMD EPYC).", "r²SCAN+rVV10 relaxation of a slab in our DFT code, 3 runs (56 to 136 atoms): 77 to 489 s each on 16 vCPUs (AMD EPYC, Intel Xeon).", "r²SCAN+rVV10 single point of a slab in our DFT code, 3 runs (56 to 136 atoms): 37 to 161 s each on 16 vCPUs (AMD EPYC)."]}